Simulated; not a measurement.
{"formula": "HgAs2S4", "space_group": "C2/m", "property": "orbital make-up of the electronic states", "method": {"name": "r²SCAN+rVV10, with Löwdin's projections of the states", "program": "our DFT code", "known_error": "In our tests on 61 crystals, our DFT code and VASP agreed within 0.05 eV on a centre and 1 point on a share nine times in ten, but another choice of orbitals often changes a share by 10 to 60% of itself, and typically moves a centre by 0.1 eV, or by 0.3 for an early metal's d and 0.7 for a metal's p."}, "notes": ["Our DFT code projects the states on free atoms' orbitals, made orthogonal by Löwdin's method, and our own script averages over energy, so counts and shares are approximate.", "A shell's centre is the mean energy of the middle 80% of its filled states, over all its element's atoms, and its marks are the means around their 10% and 90% points. Its count includes its share of the bonds, so a formally empty shell has one too.", "Energies are from the valence-band top, and states are counted down to −17 eV. A shell may have gaps between its marks, so its centre is a mean and needn't be a level. Weight in a distant band can pull a mark far out, and the centre too.", "The shares of the highest filled and the lowest empty state are means over any states that are degenerate with them. Those within 0.3 eV can differ, since a flatter band nearby can outweigh that state.", "The rest of the states lies in shells that aren't named, such as most elements' outer s, or in no orbital, as between the atoms. Most metals' empty p shells aren't projected on, so their neighbours' counts and shares take in part of that weight.", "These states are calculated without spin–orbit coupling, which would split Hg 5d.", "The remaining notes are on the crystal's structure and ground state.", "The gap in r²SCAN+rVV10 is typically 20 to 30% too narrow, by our tests."], "structure": {"cell": {"a": 14.369, "b": 3.712, "c": 13.481, "beta": 118.66}, "sites": [["Hg", "2a", 0, 0, 0], ["Hg", "2c", 0, 0, 0.5], ["As", "4i", 0.2374, 0, 0.3805], ["As", "4i", 0.3468, 0, 0.1217], ["S", "4i", 0.0149, 0, 0.8322], ["S", "4i", 0.1657, 0, 0.6658], ["S", "4i", 0.3018, 0, 0.9361], ["S", "4i", 0.3609, 0, 0.5658]], "relaxed_in": "r²SCAN+rVV10", "starting_structure": "a guess, made by putting other elements into another crystal's structure, and relaxing or resizing it with learned potentials"}, "values": {"filled_shells": {"Hg 5d": {"electrons_per_atom": 9.9, "centre_eV": -6.75, "lower_mark_eV": -7.3, "upper_mark_eV": -5.6}, "As 4s": {"electrons_per_atom": 1.9, "centre_eV": -9.82, "lower_mark_eV": -14.7, "upper_mark_eV": -1.4}, "As 4p": {"electrons_per_atom": 2.6, "centre_eV": null, "lower_mark_eV": null, "upper_mark_eV": -1.7}, "S 3p": {"electrons_per_atom": 4.5, "centre_eV": -2.67, "lower_mark_eV": -6.5, "upper_mark_eV": -0.5}}, "shares_within_0.3_eV_of_the_valence_band_top_percent": {"S 3p": 76, "As 4s": 12, "As 4p": 6, "Hg 5d": 2, "the rest": 4}, "shares_within_0.3_eV_of_the_conduction_band_bottom_percent": {"As 4p": 47, "S 3p": 28, "As 4s": 2, "Hg 5d": 1, "the rest": 21}, "shares_of_the_highest_filled_state_percent": {"S 3p": 73, "As 4s": 9, "As 4p": 7, "Hg 5d": 3, "the rest": 8}, "shares_of_the_lowest_empty_state_percent": {"As 4p": 50, "S 3p": 24, "As 4s": 2, "Hg 5d": 1, "the rest": 23}}, "ground_state": {"method": "r²SCAN+rVV10", "program": "our DFT code", "energy_above_hull_meV_per_atom": 59, "magnetic_order": "none"}, "notes_on_the_results": {"notes": ["Part of As 4p lies far down, among the s bands, which pull its lower mark down to −12.2 eV, and can pull its centre too, which comes out at −4.58 eV, so neither is given as a value."]}, "run_times": {"this_property": ["Our DFT code, r²SCAN+rVV10 single point with density of states (14 atoms, 7×7×7 k-mesh, 16×16×16 k-mesh for the density of states): 72 s on 16 vCPUs (AMD EPYC)."]}}